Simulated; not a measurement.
{"title": "Hf dissolved in Ta₄N₅", "series": ["Guests in Ta₄N₅, between the sites", "Guests in Ta₄N₅, on the Ta site", "Hf in conducting nitrides, between the sites", "Hf in conducting nitrides, on a metal's site"], "method": "Plane-wave PAW DFT in our DFT code, in a neutral periodic cell of the ideal crystal, of fixed size, at 0 K, with no zero-point energy or spin–orbit coupling. The learned potentials PET-MAD-S 1.6 and PET-OMat-S 1.0 proposed starting structures, and give none of the values. r²SCAN relaxed them with quicker settings: a 2×2×2 k-mesh, a smearing of 0.2 eV, coarser grids, larger cores for a host's late metals, and plane waves that fade out around 390 eV. r²SCAN's energies are single points at those structures, on a 5×5×5 mesh (interpolated from a coarser one) with that cutoff at 510 eV and a search for lower electronic and magnetic states, and are extrapolated from a smearing of 0.1 eV to none. PBEsol, RPBE and optB86b-vdW gave single points on the coarse mesh, with spin only where r²SCAN has moments and with those structures stretched to each one's own lattice, and take r²SCAN's correction for the mesh. Tantalum has 13 valence electrons.", "definitions": "A solution energy is that of putting one guest atom in the crystal, and is positive where that costs energy. The guest comes from hexagonal close-packed Hf. A removed host atom goes to a reservoir at either of two limits. Each is where the host meets that pure element (body-centred cubic Ta; N₂ gas) or, if that comes first, where the other element's vacancies cost nothing. Each method has its own limits, which are named as in r²SCAN. These are outer bounds, which ignore antisites, the host's other compounds and any that the guest would form. A relaxation volume is by how much the defect would swell the crystal at a fixed shape (which the bulk modulus also assumes), from the cell's pressure. The strain energy is roughly what that swelling would take off the solution energy, and hasn't been taken off. A route's highest saddle includes the making of any vacancy, and so is its activation energy in equilibrium, along its easiest direction. Routes and sites that aren't listed aren't compared, and may be lower.", "known_errors": "These solution energies haven't been checked against measurements. Interstitials' barriers in compounds haven't been checked against measurements. In tests, a final mesh 1.6 times as dense moved 9 solution energies by 0.03 eV on average (0.9% of their size, and 0.06 eV at most). Cells of twice the size moved 15 solution energies by 0.05 eV on average (1.4% of their size, and 0.19 eV at most). VASP in our DFT code's place moved 9 solution energies by 0.01 eV on average (0.3% of their size, and 0.03 eV at most).", "host": {"name": "Ta₄N₅", "structure": "rock salt with ordered vacancies on a fifth of the metal sites", "space_group": "I4/m (87)", "r²SCAN lattice constants, Å": [6.864, 6.864, 4.267], "r²SCAN bulk modulus, GPa": 311, "supercell": "135 sites, at least 12.6 Å from their images", "formation energy, eV per atom": {"r²SCAN": -1.26, "PBEsol": -1.26, "RPBE": -0.89, "optB86b-vdW": -1.26}, "r²SCAN mean Bader charges, e": {"Ta": 2.19, "N": -1.75}, "r²SCAN chemical potentials, in eV from the pure elements'": {"Ta-rich": {"Ta": 0.0, "N": -2.27}, "N-rich (where Ta vacancies cost nothing)": {"Ta": -1.96, "N": -0.7}}}, "sites": {"on the Ta site": {"solution energy, eV": {"against pure Ta": {"r²SCAN": -1.47, "PBEsol": -1.2, "RPBE": -1.25, "optB86b-vdW": -1.28}, "Ta-rich": {"r²SCAN": -1.47, "PBEsol": -1.2, "RPBE": -1.25, "optB86b-vdW": -1.28}, "N-rich (where Ta vacancies cost nothing)": {"r²SCAN": -3.43, "PBEsol": -4.03, "RPBE": -3.02, "optB86b-vdW": -3.83}}, "agreement": "r²SCAN, PBEsol, RPBE and optB86b-vdW put its value against pure Ta from -1.47 to -1.20 eV, a spread of 18% of r²SCAN's value.", "in r²SCAN": {"guest's nearest atoms' distances, Å": {"N": [2.13, 2.15, 2.15, 2.18, 2.2, 2.23]}, "guest's Bader charge, e": 2.24, "guest's Bader volume, Å³": 10.1, "guest's moment, μB": 0.0, "relaxation volume, Å³": 2.7, "those distances in the perfect crystal, Å": {"N": [2.07, 2.14, 2.14, 2.17, 2.2, 2.21]}, "guest's distance from the site, Å": 0.07, "largest move of a host atom, Å": 0.07, "strain energy of the fixed cell, eV": 0.0, "atoms around the guest (x y z from it, Å)": "N 0.72 2.00 0.00; N 0.09 -0.13 -2.15; N 0.09 -0.14 2.15; N -2.06 0.73 0.00; N -0.58 -2.12 0.00; N 2.09 -0.79 0.00; Ta 2.66 1.34 0.01; Ta -1.17 2.76 0.00; Ta -2.00 0.52 -2.18; Ta -2.00 0.52 2.18; Ta -0.75 -2.16 -2.17; Ta -0.75 -2.16 2.18; Ta 2.24 -0.70 2.12; Ta 2.24 -0.70 -2.13; Ta 1.48 -2.90 0.00"}}, "added, as an interstitial": {"solution energy, eV": {"r²SCAN": -0.82, "PBEsol": -1.0, "RPBE": -0.38, "optB86b-vdW": -0.95}, "agreement": "r²SCAN, PBEsol, RPBE and optB86b-vdW put it from -1.00 to -0.38 eV, a spread of 76% of r²SCAN's value.", "in r²SCAN": {"form": "The guest is on a site of Ta, 0.07 Å from its centre. An atom of Ta (4.4 Å from the guest) lies off the sites, 2.15 Å from an atom of N.", "guest's nearest atoms' distances, Å": {"N": [2.15, 2.15, 2.16, 2.18, 2.19, 2.24]}, "guest's Bader charge, e": 2.27, "guest's Bader volume, Å³": 10.1, "guest's moment, μB": 0.0, "relaxation volume, Å³": 10.1, "atoms around the guest (x y z from it, Å)": "N 0.07 -0.13 -2.15; N 0.67 2.05 0.01; N 0.07 -0.12 2.15; N -2.05 0.74 0.02; N -0.63 -2.10 -0.01; N 2.10 -0.79 0.02; Ta 2.61 1.45 0.01; Ta -1.99 0.52 2.21; Ta -2.03 0.53 -2.17; Ta -1.23 2.79 0.02; Ta -0.76 -2.17 2.16; Ta -0.76 -2.16 -2.19; Ta 2.22 -0.66 -2.17; Ta 2.18 -0.65 2.23; Ta 1.35 -2.99 0.03", "strain energy of the fixed cell, eV": 0.07}}}, "compared": {"Ta-rich": {"lowest of these sites": {"r²SCAN": "Ta site", "PBEsol": "Ta site", "RPBE": "Ta site", "optB86b-vdW": "Ta site"}, "each route's highest saddle over the guest on its lowest site, eV": {"as an interstitial": {"r²SCAN": 6.03, "PBEsol": 6.01, "RPBE": 6.06, "optB86b-vdW": 5.92}}}, "N-rich (where Ta vacancies cost nothing)": {"lowest of these sites": {"r²SCAN": "Ta site", "PBEsol": "Ta site", "RPBE": "Ta site", "optB86b-vdW": "Ta site"}, "each route's highest saddle over the guest on its lowest site, eV": {"as an interstitial": {"r²SCAN": 7.99, "PBEsol": 8.84, "RPBE": 7.83, "optB86b-vdW": 8.47}}}}, "run_times": ["r²SCAN relaxation of the perfect supercell, in our DFT code (135 atoms): 188 s on 16 vCPUs (AMD EPYC).", "r²SCAN single points at the full cutoff, on the fine mesh with a search for lower electronic states, and on the coarse mesh, in our DFT code (135 atoms): 647 s on 16 vCPUs (AMD EPYC).", "single points in PBEsol, RPBE, optB86b-vdW, in our DFT code (135 atoms): 196 s on 8 vCPUs (AMD EPYC).", "relaxations of a reference crystal or molecule in each functional, in our DFT code, 8 runs (1 to 9 atoms): 5 to 170 s each on 8 vCPUs (AMD EPYC).", "a search for single sites' forms with the learned potential PET-MAD-S 1.6, which only proposes structures (135 atoms): 119 s on 4 vCPUs (AMD EPYC).", "r²SCAN relaxations of one site, in our DFT code (135 atoms): 102 s on 8 vCPUs (AMD EPYC).", "r²SCAN single points at the full cutoff, on the fine mesh with a search for lower electronic states, and on the coarse mesh, in our DFT code, 6 runs (135 to 136 atoms): 35 to 66 s each on one H100.", "single points in PBEsol, RPBE, optB86b-vdW, in our DFT code, 2 runs (135 to 136 atoms): 12 to 37 s each on one H100.", "a search for forms and paths with the learned potential PET-MAD-S 1.6, which only proposes structures, 2 runs (136 atoms): 4,512 to 5,747 s each on 8 vCPUs (AMD EPYC).", "a stretch of the search for the lowest path, which is many r²SCAN relaxations and elastic bands, in our DFT code, 3 runs (136 atoms): 321 to 894 s each on one H100.", "a search for forms and paths with the learned potential PET-OMat-S 1.0, which only proposes structures (136 atoms): 2,332 s on 8 vCPUs (AMD EPYC)."]}